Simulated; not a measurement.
{"formula": "Ba2Y2Ge4O13", "space_group": "C2/c", "property": "orbital make-up of the electronic states", "method": {"name": "r²SCAN, with Löwdin's projections of the states", "program": "our DFT code", "known_error": "In our tests on 61 crystals, our DFT code and VASP agreed within 0.05 eV on a centre and 1 point on a share nine times in ten, but another choice of orbitals often changes a share by 10 to 60% of itself, and typically moves a centre by 0.1 eV, or by 0.3 for an early metal's d and 0.7 for a metal's p."}, "notes": ["Our DFT code projects the states on free atoms' orbitals, made orthogonal by Löwdin's method, and our own script averages over energy, so counts and shares are approximate.", "A shell's centre is the mean energy of the middle 80% of its filled states, over all its element's atoms, and its marks are the means around their 10% and 90% points. Its count includes its share of the bonds, so a formally empty shell has one too.", "What a shell has below the lowest energy that is counted, as in the 2s bands of N, O and F, is left out, so its count can be short.", "Energies are from the valence-band top, and states are counted down to −12 eV, or −17 for Ba 5p and Ge 4s. A shell may have gaps between its marks, so its centre is a mean and needn't be a level. Weight in a distant band can pull a mark far out, and the centre too.", "The shares of the highest filled and the lowest empty state are means over any states that are degenerate with them. Those within 0.3 eV can differ, since a flatter band nearby can outweigh that state.", "The empty d shell of Ba is projected on for the shares, and not for the counts.", "The d shells of Ba and Y are wide enough to take in part of the neighbours' states, so their weight in the filled states can be too high.", "These states are calculated without spin–orbit coupling, which would split Ba 5p.", "The remaining notes are on the crystal's structure and ground state.", "The gap in r²SCAN is typically 20 to 30% too narrow, by our tests."], "caution": "Some of these results are doubtful; see the notes after them.", "values": {"filled_shells": {"Ba 5p": {"electrons_per_atom": 5.9, "centre_eV": -10.04, "lower_mark_eV": -10.2, "upper_mark_eV": -9.1}, "Y 4d": {"electrons_per_atom": 1.1, "centre_eV": -2.37, "lower_mark_eV": -4.9, "upper_mark_eV": -0.9}, "Ge 4s": {"electrons_per_atom": 0.5, "centre_eV": -6.63, "lower_mark_eV": -8.1, "upper_mark_eV": -4.7}, "Ge 4p": {"electrons_per_atom": 1.0, "centre_eV": -3.64, "lower_mark_eV": -5.5, "upper_mark_eV": -2.0}, "O 2p": {"electrons_per_atom": 5.1, "centre_eV": -1.91, "lower_mark_eV": -5.0, "upper_mark_eV": -0.4}}, "shares_within_0.3_eV_of_the_valence_band_top_percent": {"O 2p": 96, "Ba 5d": 1, "Ge 4p": 1, "Y 4d": 1, "the rest": 2}, "shares_within_0.3_eV_of_the_conduction_band_bottom_percent": {"Ge 4s": 19, "O 2p": 15, "Ba 5d": 2, "Y 4d": 1, "Ge 4p": 1, "the rest": 63}, "shares_of_the_highest_filled_state_percent": {"O 2p": 97, "Ba 5d": 1, "the rest": 2}, "shares_of_the_lowest_empty_state_percent": {"Ge 4s": 18, "O 2p": 12, "Ba 5d": 1, "Y 4d": 1, "the rest": 67}}, "structure": {"cell": {"a": 12.972, "b": 5.357, "c": 17.991, "beta": 105.04}, "sites": [["Ba", "8f", 0.1566, 0.0043, 0.3327], ["Y", "8f", 0.1127, 0.0099, 0.0858], ["Ge", "8f", 0.0656, 0.4572, 0.6822], ["Ge", "8f", 0.1226, 0.4688, 0.4638], ["O", "4e", 0, 0.6643, 0.25], ["O", "8f", 0.0203, 0.3313, 0.9045], ["O", "8f", 0.0673, 0.1696, 0.4677], ["O", "8f", 0.0749, 0.2236, 0.1876], ["O", "8f", 0.1623, 0.3902, 0.0531], ["O", "8f", 0.1738, 0.2607, 0.6932], ["O", "8f", 0.213, 0.4435, 0.4075]], "relaxed_in": "r²SCAN", "starting_structure": "a guess, made by putting other elements into another crystal's structure, and relaxing or resizing it with learned potentials"}, "ground_state": {"method": "r²SCAN", "program": "our DFT code", "energy_above_hull_meV_per_atom": 0, "magnetic_order": "none"}, "notes_on_the_results": {"notes": ["The highest energy at which Ba 5p holds most of the states is −9.88 eV, and the next band begins 1.85 eV above that.", "The rest of the states lies in shells that aren't named, such as most elements' outer s, or in no orbital, as between the atoms. At the conduction-band bottom it is so large that the named shells are a poor description. Most metals' empty p shells aren't projected on, so their neighbours' counts and shares take in part of that weight."]}, "run_times": {"this_property": ["Our DFT code, r²SCAN single point with density of states, 2 runs (42 atoms, 5×5×5 k-mesh, 12×12×12 k-mesh for the density of states): 9.3 to 9.6 min each on 16 vCPUs (AMD EPYC).", "Of these, the runs added for the analysis of the shells (methods run: r²SCAN) used 2.5 vCPU-hours.", "Of these, the runs added for the analysis of the band edges (methods run: r²SCAN) used 2.5 vCPU-hours.", "A calculation may also rest on runs that weren't added for it."]}}